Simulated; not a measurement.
{"film": "amorphous In–Ga–Zn oxide (In:Ga:Zn = 1:4:1)", "defect": "one H in an oxygen vacancy", "series": "Single H atoms in oxygen vacancies in amorphous In–Ga–Zn oxide (In:Ga:Zn = 1:4:1), from site to site", "method": "Plane-wave PAW DFT in our DFT code, at the one k-point (¼, ¼, ¼) and at the film's own fixed lattice. r²SCAN found the structures, with the middle of a smooth cutoff at 330 eV in the searches and then at 540 eV. HSE06, DD-PBE0 and HISS are single points at those structures, at 510 eV. DD-PBE0 has 1/ε∞ = 0.294 of exact exchange, by the film's calculated ε∞, and HISS is a double range-separated hybrid. An even number of electrons was relaxed without spin, and then tested for a lower magnetic state in r²SCAN, but in the hybrids only at saddles with a narrow gap. \"HSE06, relaxed\" is no single point, but has each structure converged again in HSE06. At each charge DFT relaxed starting structures about the site, and for a full shell that stayed there a learned potential proposed more. The lowest form at the site was taken, which needn't be the lowest in the cell. Where hops were searched, it then settled, step by step, into any lower minimum that it reaches with its electrons kept, either over less than 0.2 eV or, if that minimum is no hop away, by a way no higher than its lowest hop. Values are for the settled form unless they say otherwise. Only forms with the H on metal were searched, and a hydroxyl beside trapped electrons may lie lower. Further electrons count as the defect's if a metal within 4.2 Å of the H has a good share of them, so their trap may be a new bond beside it. Some starts at −1 moved metals or an O by 1 to 3 Å to make room for one, and how fast such a form arises is unknown. The learned potential followed up only the first round of those starts, and only where that gave a new or lower form. A hop moves an O or H by over 1.5 Å to another site, or changes what an H is bonded to. It keeps any trapped electrons at every minimum and saddle on its way, and in r²SCAN has a barrier back of at least 0.15 eV. Its barrier is r²SCAN's highest saddle over the start, with no zero-point energy or correction for images. Where it has several, those within 0.1 eV of that one were tested too, and some lower ones, as where its prefactor is large. Its rate adds the waiting time over any of them that lengthens the wait by a quarter or more in some method. An untested one may still be the slowest. A rate is along that one way, and counts no time in any minimum but the start. A hop's end may fall further. A single hop may be undone, so these aren't the activation energies of diffusion. Climbing-image nudged elastic bands (NEBs) ran towards the likeliest neighbouring minima. A saddle was sought at each hump, and any that converged was relaxed down both sides, until saddles, or NEBs with no hump, joined the two ends, or a few rounds had run. The lowest hops found are given, with each sort of end in turn. Rates are from harmonic transition-state theory with quantum modes and no thermal expansion, times Skodje and Truhlar's tunnelling factor for a parabolic barrier. A prefactor is one saddle's rate divided by exp(−barrier/kT), so it includes the zero-point energy, which the barrier leaves out. Every method's rate has r²SCAN's prefactor, in which any other mode within 15 cm⁻¹ of zero counts as 15. The modes are the whole cell's, at the lower cutoff. Structures and charges are r²SCAN's. In, Ga and Zn count as bonded to O within 2.65, 2.35 and 2.5 Å, and to H within 2.45, 2.2 and 2.25. A bond to O is broken or made if it passes that by 0.15 Å on both sides. Coordinates are in Å from the O, the vacant site, the H or the middle of two H.", "film's_making": "The film is modelled by 8 cubic, periodic and stoichiometric cells of 174 atoms, with no surface and no hydrogen of their own. A learned potential cooled each from a melt, at 10 K/ps from 1,900 to 700 K, at no pressure. r²SCAN relaxed the cells to zero pressure, though a cube keeps a shear stress of about 1 GPa, and aged them: it put a vacancy (neutral, and +2) or a proton at each O, or a hydride beside each metal atom, relaxed, undid that and relaxed again, and kept any form that was over 0.04 eV lower with no O–O or metal–metal bond. A wider search can still find lower ones. A sputtered or ALD film isn't made so, and its structure may differ.", "known_errors": "At 34 sites r²SCAN's search was repeated with twice the effort and another seed. Of their 50 lowest barriers, 37 stayed within 0.05 eV. The rest moved by a median of 24%, and three several-fold, mostly as the defect began in another form. At the full cutoff and with opposite finite differences, 12 hops' r²SCAN prefactors moved by 0.08 of a decade (root mean square; 20%), but the harmonic approximation itself wasn't tested. Converged again in cells eight times as large, in r²SCAN at the lower cutoff, 61 barriers moved by 0.10 eV (root mean square; 12% of their mean), and most where the defect rearranges the film widely. Nine more had saddles whose filled level lay over r²SCAN's conduction edge or within 0.3 eV of it, and at least four of those ionised. Even with their electrons kept at the defect, the nine fell by 25% on average (17% in HSE06 at those structures), and two by over 75%. At the same structures, 31 r²SCAN barriers differed in VASP by 0.05 eV (root mean square; 6%). Against the RPA at the same structures, 36 barriers of defects with H were on average 12% lower in r²SCAN, and 7 to 8% in HSE06 and DD-PBE0, while HISS's scattered by 12%. For 24 of bare vacancies, the root mean square difference was 5% in HSE06 and DD-PBE0, 10% in r²SCAN and 14% in HISS.", "lab_check": "We found no measured barrier or rate that is known to be this defect's, so these values are unchecked. Models of films' anneals and transistors' drift that were built on like calculations have missed their tests against measurements.", "cell": {"atoms": "In12 Ga48 Zn12 O102", "side_Å": 13.08, "film's_density_g/cm³": 5.53}, "site": "cell 6, site 131 (Ga3), an O that was chosen at random, apart from its cell's others, but its defect then led to a lower form of the cell, in which it needn't be a typical one", "charges": [{"charge": "+1", "start": {"vacant_O_site_in_the_perfect_film": {"its_metals_(and_how_many_O_each_has)": "Ga at 1.86 Å (4 O), Ga at 1.90 Å (4 O), Ga at 2.01 Å (5 O)", "Bader_charge_e": -1.33, "electron's_potential_energy_over_the_mean_at_O_eV": -0.1}, "hydrogen_is": "H on metal", "hydrogen": [{"nearest_O_Å": 2.464, "its_metals": "Ga at 1.55 Å (3 O)", "Bader_charge_e": -0.39}]}, "search": "89 relaxations at neighbouring places, 25 NEBs and 31 saddles", "hops": [{"hop": "the O about the H rearrange", "saddles_on_the_way": 1, "H_moves_Å": [0.42], "film's_change": {"furthest_move": "O by 1.60 Å", "move_over_0.5_Å": "4 O, 1 Zn and 1 Ga", "bonds_broken": "1 In–O, 2 Ga–O and 2 Zn–O", "bonds_made": "1 In–O, 1 Ga–O and 2 Zn–O"}, "saddle": {"its_unstable_mode_moves_most": "O", "hydrogen": [{"nearest_O_Å": 2.351, "its_metals": "Ga at 1.55 Å (3 O)", "Bader_charge_e": -0.4}], "moving_O's_metals": "Ga at 1.82 Å (4 O), Ga at 1.82 Å (4 O)", "atoms_within_3.5_Å_of_the_moving_O_xyz": "O 0.00 0.00 0.00; Ga -0.46 0.11 1.75; Ga 1.17 0.99 -0.97; H -1.34 -1.87 -0.50; Ga -2.52 0.40 -0.39; O -2.22 -0.46 1.42; O 1.63 2.23 0.37; O -1.83 1.38 -1.79; O 2.57 -0.18 -1.41; O -0.69 1.95 2.19; Ga -0.32 -3.03 -0.62; In 2.77 -1.41 0.35; O 0.60 -0.28 3.17; O 0.89 2.07 -2.43; O 1.47 -2.83 -0.94; Ga 0.30 3.19 1.18", "imaginary_wavenumber_cm⁻¹": 142}, "end": {"hydrogen_is": "H on metal", "hydrogen": [{"nearest_O_Å": 2.264, "its_metals": "Ga at 1.55 Å (3 O)", "Bader_charge_e": -0.4}]}, "end_over_the_start_eV": {"r²SCAN": -0.15, "HSE06": -0.21, "DD-PBE0": -0.24, "HISS": -0.39, "HSE06, relaxed": -0.2}, "barrier_eV": {"r²SCAN": 0.49, "HSE06": 0.49, "DD-PBE0": 0.5, "HISS": 0.49, "HSE06, relaxed": 0.51}, "barrier's_range_across_methods": {"eV": 0.02, "percent_of_their_mean": 4}, "zero-point_change_eV": -0.02, "rates": {"100 °C": {"prefactor_THz": 5.5, "log10_of_the_rate_per_second": {"r²SCAN": 6.1, "HSE06": 6.1, "DD-PBE0": 5.9, "HISS": 6.2, "HSE06, relaxed": 5.9}, "range_in_decades": 0.3, "H's_rate_over_D's": 1.0}, "250 °C": {"prefactor_THz": 5.4, "log10_of_the_rate_per_second": {"r²SCAN": 8.0, "HSE06": 8.0, "DD-PBE0": 7.9, "HISS": 8.0, "HSE06, relaxed": 7.8}, "range_in_decades": 0.2, "H's_rate_over_D's": 1.0}, "400 °C": {"prefactor_THz": 5.3, "log10_of_the_rate_per_second": {"r²SCAN": 9.1, "HSE06": 9.1, "DD-PBE0": 9.0, "HISS": 9.1, "HSE06, relaxed": 8.9}, "range_in_decades": 0.2, "H's_rate_over_D's": 1.0}}}, {"hop": "H moves among the metals", "saddles_on_the_way": 1, "H_moves_Å": [1.81], "film's_change": {"furthest_move": "O by 1.51 Å", "move_over_0.5_Å": "5 O and 1 Ga", "bonds_broken": "3 Ga–O", "bonds_made": "1 In–O and 3 Ga–O"}, "saddle": {"its_unstable_mode_moves_most": "H", "hydrogen": [{"nearest_O_Å": 2.295, "its_metals": "Ga at 1.79 Å (4 O), Ga at 2.03 Å (5 O), Ga at 2.05 Å (4 O)", "Bader_charge_e": -0.51}], "atoms_within_3.5_Å_of_the_moving_H_xyz": "H 0.00 0.00 0.00; Ga -0.28 -0.29 -1.75; Ga 0.52 1.77 0.84; Ga -0.14 -1.43 1.46; O 0.27 0.31 2.26; O -2.02 0.10 -1.24; O 1.08 0.98 -2.08; O 2.30 1.04 0.52; O 0.46 -1.95 -1.74; O -1.55 -2.23 0.48; O 1.62 -1.85 1.36; O -1.48 2.44 0.53; Ga 2.67 0.28 -1.38; Zn -2.19 2.11 -1.32; Zn -3.25 -0.96 -0.03; O 0.86 3.27 -0.34", "imaginary_wavenumber_cm⁻¹": 173}, "end": {"hydrogen_is": "H on metal", "hydrogen": [{"nearest_O_Å": 2.282, "its_metals": "Ga at 1.55 Å (3 O)", "Bader_charge_e": -0.41}]}, "end_over_the_start_eV": {"r²SCAN": 0.61, "HSE06": 0.75, "DD-PBE0": 0.81, "HISS": 0.98, "HSE06, relaxed": 0.74}, "barrier_eV": {"r²SCAN": 0.93, "HSE06": 1.13, "DD-PBE0": 1.24, "HISS": 1.58, "HSE06, relaxed": 1.12}, "barrier's_range_across_methods": {"eV": 0.65, "percent_of_their_mean": 54}, "zero-point_change_eV": -0.14, "rates": {"100 °C": {"prefactor_THz": 500.0, "log10_of_the_rate_per_second": {"r²SCAN": 2.1, "HSE06": -0.6, "DD-PBE0": -2.0, "HISS": -6.7, "HSE06, relaxed": -0.5}, "range_in_decades": 8.7, "H's_rate_over_D's": 1.4}, "250 °C": {"prefactor_THz": 230.0, "log10_of_the_rate_per_second": {"r²SCAN": 5.4, "HSE06": 3.5, "DD-PBE0": 2.5, "HISS": -0.9, "HSE06, relaxed": 3.5}, "range_in_decades": 6.2, "H's_rate_over_D's": 1.3}, "400 °C": {"prefactor_THz": 160.0, "log10_of_the_rate_per_second": {"r²SCAN": 7.2, "HSE06": 5.8, "DD-PBE0": 5.0, "HISS": 2.4, "HSE06, relaxed": 5.8}, "range_in_decades": 4.8, "H's_rate_over_D's": 1.2}}}, {"hop": "H moves among the metals", "saddles_on_the_way": 1, "H_moves_Å": [3.05], "film's_change": {"furthest_move": "Ga by 0.64 Å", "move_over_0.5_Å": "1 Ga"}, "saddle": {"its_unstable_mode_moves_most": "H", "hydrogen": [{"nearest_O_Å": 2.461, "its_metals": "Ga at 1.70 Å (4 O)", "Bader_charge_e": -0.48}], "atoms_within_3.5_Å_of_the_moving_H_xyz": "H 0.00 0.00 0.00; Ga 0.00 1.70 0.10; Ga 0.31 -1.22 -2.01; O 1.02 1.69 -1.47; O -1.84 1.57 -0.46; O 0.28 -2.37 -0.62; O 1.10 1.75 1.64; O 2.61 -0.79 0.36; In 1.77 -0.21 2.17; Ga -2.93 0.14 0.23; O -2.55 -1.63 -0.11; Ga 1.85 -2.47 0.37; Ga -1.35 -2.96 0.02; In 2.99 0.64 -1.17; O 1.97 -0.83 -2.51; O 0.20 -0.29 3.48", "imaginary_wavenumber_cm⁻¹": 296}, "end": {"hydrogen_is": "H on metal", "hydrogen": [{"nearest_O_Å": 2.405, "its_metals": "Ga at 1.66 Å (4 O), In at 2.29 Å (5 O)", "Bader_charge_e": -0.47}]}, "end_over_the_start_eV": {"r²SCAN": 1.0, "HSE06": 1.08, "DD-PBE0": 1.12, "HISS": 1.23, "HSE06, relaxed": 1.08}, "barrier_eV": {"r²SCAN": 1.35, "HSE06": 1.42, "DD-PBE0": 1.45, "HISS": 1.57, "HSE06, relaxed": 1.42}, "barrier's_range_across_methods": {"eV": 0.21, "percent_of_their_mean": 15}, "zero-point_change_eV": -0.06, "rates": {"100 °C": {"prefactor_THz": 47.0, "log10_of_the_rate_per_second": {"r²SCAN": -4.6, "HSE06": -5.5, "DD-PBE0": -5.9, "HISS": -7.5, "HSE06, relaxed": -5.5}, "range_in_decades": 2.9, "H's_rate_over_D's": 1.6}, "250 °C": {"prefactor_THz": 33.0, "log10_of_the_rate_per_second": {"r²SCAN": 0.5, "HSE06": -0.1, "DD-PBE0": -0.5, "HISS": -1.6, "HSE06, relaxed": -0.2}, "range_in_decades": 2.1, "H's_rate_over_D's": 1.4}, "400 °C": {"prefactor_THz": 27.0, "log10_of_the_rate_per_second": {"r²SCAN": 3.3, "HSE06": 2.8, "DD-PBE0": 2.6, "HISS": 1.7, "HSE06, relaxed": 2.8}, "range_in_decades": 1.6, "H's_rate_over_D's": 1.3}}}]}], "note_on_the_runs": "A run of rough relaxations has up to four, with the time of all and the steps of the longest.", "run_times": ["rough r²SCAN relaxations of a search, in our DFT code, 35 runs (174 atoms): 570 to 1,854 s each on 4 vCPUs (AMD EPYC, Intel Xeon).", "rough r²SCAN bands, with their saddles and descents, in our DFT code, 17 runs (174 atoms): 1,133 to 10,647 s each on 4 vCPUs (AMD EPYC, Intel Xeon).", "rough r²SCAN bands, with their saddles and descents, in our DFT code, 8 runs (174 atoms): 24 to 125 s each on one H100.", "r²SCAN saddle search and single point, in our DFT code, 3 runs (174 atoms): 186 to 526 s each on 8 vCPUs (AMD EPYC, AMD EPYC 9755).", "single points in HSE06, DD-PBE0, HISS, with the search for lower states, in our DFT code, 5 runs (174 atoms): 39 to 59 s each on one H100.", "HSE06 saddle search and single point, in our DFT code, 3 runs (174 atoms): 30 to 39 s each on one H100.", "r²SCAN relaxation and single point, in our DFT code, 3 runs (174 atoms): 156 to 533 s each on 8 vCPUs (AMD EPYC, Intel Xeon).", "HSE06 relaxation and single point, in our DFT code, 3 runs (174 atoms): 23 to 37 s each on one H100.", "the whole cell's rough r²SCAN force constants, by finite differences, in our DFT code, 3 runs (174 atoms): 186 to 227 s each on one H100.", "single points in HSE06, DD-PBE0, HISS, with the search for lower states, in our DFT code (174 atoms): 1,271 s on 16 vCPUs (Intel Xeon 6975P-C).", "the whole cell's rough r²SCAN force constants, by finite differences, in our DFT code (174 atoms): 7,931 s on 16 vCPUs (AMD EPYC 9755)."]}